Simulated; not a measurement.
{"subject": "Diffusion of O as an interstitial along the Σ3 (111)[1-10] symmetric tilt boundary of RhAl (CsCl type)", "series": ["Interstitials diffusing along the Σ3 (111)[1-10] symmetric tilt boundary of RhAl (CsCl type), in which the moving element changes", "Diffusion of O as an interstitial along grain boundaries of RhAl (CsCl type), in which the boundary changes"], "method": "Plane-wave PAW r²SCAN, at a cutoff of 540 eV, with no spin–orbit coupling, zero-point energy, tunnelling or entropy. The periodic cell has 112 sites and one defect, 8.4 Å from its images. Its size is fixed, as are the atoms at its second boundary, 12.4 Å away. The perfect crystal's cell has 128 sites, and meshes that are about as dense. The perfect crystal's lowest form was also relaxed in r²SCAN in a cell of 432 sites. That changes its lowest energy by -0.13 eV in r²SCAN, and the segregation energies count from there. PBEsol and RPBE take r²SCAN's change. The perfect crystal's barriers are still the smaller cell's. A learned potential proposed the defect's forms and the hops between them, some of several atoms at once, within about 4.5 Å of the boundary. An optimiser of ours then relaxed on r²SCAN's forces the forms that might be lowest, and the forms and saddles of the lowest routes, aiming at 0.03 eV/Å, on 6 k-points and with a Gaussian smearing of 0.25 eV. Those runs had no spin. Hops in which atoms pass from site to site in a ring round the cell, or that take an antisite about half its width from the rest of the defect, were left out. Each relaxed hop was traced from end to end, in steps that move no atom by more than about 1 Å, so a short one may have no points but its ends and its top. No frequencies were calculated. Each energy is a single point on 39 k-points, with a search for lower electronic states, extrapolated from a smearing of 0.15 eV. There the program solves a few k-points and interpolates to the rest, and the search's trials take a coarser mesh. The other methods are such single points on r²SCAN's deciding structures, on 39 k-points, scaled to their own volume of RhAl: PBEsol (510 eV, lengths × 0.9977) and RPBE (510 eV, lengths × 1.0142). Lengths, charges and moments are r²SCAN's. A route is a chain of hops that carries O on without end, at least partly along the named direction, and its migration barrier is its highest point over that defect's lowest form. Each migration barrier counts from the lowest state in its own cell, so where the boundary binds the mover it can have a higher one than the crystal and still carry more.", "known_errors": "In random cases without a gap, a second search, twice as hard and on another potential, changed the easiest direction's value by 0.03 eV on average (2% of the mean value), and by over 0.1 eV in 4 of 32, and the other direction's by 0.02 eV on average (1% of the mean value), and by over 0.1 eV in 3 of 32. In tests, mostly of metals' grain boundaries, a new search in a cell of about twice the area changed the easiest direction's value by 0.15 eV on average (8% of the mean value), and by over 0.1 eV in 7 of 12, and the other direction's by 0.13 eV on average (6% of the mean value), and by over 0.1 eV in 3 of 11. One ordered boundary or interface at 0 K isn't a real one, which is more disordered and has many routes. ", "lab_check": "Too few measurements could be compared to pass or fail our migration barriers in conducting compounds. The mean error of r²SCAN was 1.56 eV for 3 loosely measured activation energies of guests in films of TiN (205% of their size, with all of ours too high). Such measurements disagree widely, and a film may have open gaps between its grains.", "clean_boundary": {"method": "r²SCAN", "crystal": "CsCl type", "sigma": 3, "disorientation_deg": 60.0, "energy_J_m2": 1.667, "excess_volume_A": 0.4, "work_of_separation_J_m2": 3.26, "roomiest_hole_radius_A": 2.08, "roomiest_hole_radius_in_the_bulk_A": 1.67, "repeat_in_coincidence_cells": 1, "found_by": "A search of 989 trials on interatomic potentials, ranked by the learned PET-MAD, varied the grains' slide, the boundary's number of atoms and its repeat, at the crystal's composition. r²SCAN relaxed the lowest candidates, and this is the lowest of those that ended soundly, or the simplest that ties with it."}, "in_the_perfect_crystal": [{"defect": "O as an interstitial", "searched": {"PET-MAD": {"starts": 19, "forms": 1, "paths": 6}, "r²SCAN": {"forms": 1, "paths": 1}}, "forms": [{"form": "A", "O": {"neighbours_A": {"Al": [1.72, 1.72]}, "next_atom_beyond_those_A": 2.31, "Voronoi_volume_A3": 9.2, "Bader_charge_e": -1.58}, "over_the_lowest_form_eV": {"r²SCAN": 0.0}}], "main_hops": [{"hop": 1, "between_forms": ["A", "A"], "atoms_that_move_A": [["O", 2.11]], "O_at_the_top": {"neighbours_A": {"Al": [1.8, 2.03, 2.03], "Rh": [1.99, 1.99]}, "next_atom_beyond_those_A": 2.6, "Voronoi_volume_A3": 8.6, "Bader_charge_e": -1.59}, "top_over_its_two_ends_eV": {"r²SCAN": [0.45, 0.45]}, "top_over_the_lowest_form_eV": {"r²SCAN": 0.45}}], "lowest_route_in_any_direction": {"hops_in_a_repeat": 2, "repeat_A": 2.98, "highest_hop": 1, "migration_barrier_eV": {"r²SCAN": 0.45, "PBEsol": 0.26, "RPBE": 0.38}}}], "at_the_boundary": [{"defect": "O as an interstitial", "searched": {"PET-MAD": {"starts": 37, "forms": 4, "paths": 30}, "r²SCAN": {"forms": 2, "paths": 2}}, "forms": [{"form": "A", "O": {"height_A": 0.0, "neighbours_A": {"Al": [1.75, 1.76]}, "next_atom_beyond_those_A": 2.41, "Voronoi_volume_A3": 11.2}, "over_the_lowest_form_eV": {"r²SCAN": 0.0}}, {"form": "B", "O": {"height_A": 1.26, "neighbours_A": {"Al": [1.79, 1.81]}, "next_atom_beyond_those_A": 2.1, "Voronoi_volume_A3": 10.7}, "over_the_lowest_form_eV": {"r²SCAN": 0.12}}], "main_hops": [{"hop": 1, "between_forms": ["B", "B"], "atoms_that_move_A": [["O", 1.64]], "O_at_the_top": {"height_A": 1.29, "neighbours_A": {"Al": [1.83, 1.96, 1.98], "Rh": [2.04, 2.13]}, "next_atom_beyond_those_A": 3.05, "Voronoi_volume_A3": 10.0}, "top_over_its_two_ends_eV": {"r²SCAN": [0.27, 0.27]}, "top_over_the_lowest_form_eV": {"r²SCAN": 0.39}}, {"hop": 2, "between_forms": ["A", "B"], "atoms_that_move_A": [["O", 1.82]], "O_at_the_top": {"height_A": 0.76, "neighbours_A": {"Al": [1.76, 2.07, 2.17], "Rh": [2.1, 2.24]}, "next_atom_beyond_those_A": 2.82, "Voronoi_volume_A3": 10.9}, "top_over_its_two_ends_eV": {"r²SCAN": [0.41, 0.29]}, "top_over_the_lowest_form_eV": {"r²SCAN": 0.41}}], "lowest_route_along_[1-10]": {"hops_in_a_repeat": 3, "repeat_A": {"[1-10]": 2.11, "[11-2]": 3.65}, "highest_hop": 2, "migration_barrier_eV": {"r²SCAN": 0.41, "PBEsol": 0.26, "RPBE": 0.38}}, "lowest_route_along_[11-2]": {"hops_in_a_repeat": 3, "repeat_A": {"[1-10]": 2.11, "[11-2]": 3.65}, "highest_hop": 2, "migration_barrier_eV": {"r²SCAN": 0.41, "PBEsol": 0.26, "RPBE": 0.38}}}], "result": {"in the perfect crystal": {"migration_barrier_eV": {"r²SCAN": 0.45, "PBEsol": 0.26, "RPBE": 0.38}}, "along [1-10]": {"migration_barrier_eV": {"r²SCAN": 0.41, "PBEsol": 0.26, "RPBE": 0.38}}, "along [11-2]": {"migration_barrier_eV": {"r²SCAN": 0.41, "PBEsol": 0.26, "RPBE": 0.38}}, "segregation_energy_eV_negative_if_bound": {"r²SCAN": -1.14, "PBEsol": -1.06, "RPBE": -1.01}, "easiest_top_over_the_lowest_state_in_the_perfect_crystal_eV": {"r²SCAN": -0.72, "PBEsol": -0.8, "RPBE": -0.63}, "easiest_direction_less_the_perfect_crystal_eV": {"r²SCAN": -0.04, "PBEsol": 0.01, "RPBE": 0.01}, "agreement": "In r²SCAN, PBEsol and RPBE the difference is within 0.05 eV of zero.", "with_the_segregation_energy_counted": {"about": "That difference plus the segregation energy is the change in the activation energy of the flux that this defect carries, while it's dilute and in equilibrium with the perfect crystal. A strongly bound one soon fills its sites, and then gains less. Another defect may carry more.", "easiest_direction_less_the_perfect_crystal_eV": {"r²SCAN": -1.17, "PBEsol": -1.06, "RPBE": -1.0}, "agreement": "The methods agree on the sign. In r²SCAN, PBEsol and RPBE that flux has a lower activation energy along the boundary. They span 0.17 eV, or 15% of the largest."}, "log10_rates": {"about": "The common logarithm of (kT/h) exp(−E/kT), per second, with that migration barrier as E. The prefactor is assumed, and entropies and correlation are left out, so it may be off by a few powers of ten. It's for a defect that is already there.", "at_100_C": {"easiest direction": {"r²SCAN": 7.4, "PBEsol": 9.4, "RPBE": 7.8, "spread": 2.0}, "perfect crystal": {"r²SCAN": 6.8, "PBEsol": 9.4, "RPBE": 7.8, "spread": 2.6}}, "at_400_C": {"easiest direction": {"r²SCAN": 10.1, "PBEsol": 11.2, "RPBE": 10.3, "spread": 1.1}, "perfect crystal": {"r²SCAN": 9.8, "PBEsol": 11.2, "RPBE": 10.3, "spread": 1.4}}}}, "structures": {"of": "O as an interstitial, at the boundary, relaxed in r²SCAN", "cell_A": [[8.4246, 0.0, 0.0], [4.2123, 7.2959, 0.0], [0.0, 0.0, 24.8671]], "boundary_at_z_A": 12.43, "symbols": "Rh Al Rh Rh Al Rh Al Rh Rh Al Rh Al Rh Rh Al Rh Al Rh Rh Al Al Rh Al Rh Al Rh Al Rh Al Rh Al Rh Al Rh Al Rh Al Rh Al Rh Al Rh Al Al Rh Al Rh Al Rh Al Rh Al Rh Al Rh Al Rh Al Rh Al Rh Al Rh Al Rh Al Al Rh Al Rh Al Rh Al Rh Al Rh Al Rh Al Rh Al Rh Al Rh Al Rh Al Rh Al Al Rh Al Rh Al Rh Al Rh Al Rh Al Rh Al Rh Al Rh Al Rh Al Rh Al Rh Al O", "lowest_form_A": [[2.11, 1.22, 0.0], [0.0, 0.0, 1.22], [4.21, 2.43, 1.93], [4.21, 2.43, 22.93], [0.0, 0.0, 23.64], [4.21, 4.86, 0.0], [2.11, 3.65, 1.22], [6.32, 6.08, 1.93], [6.32, 6.08, 22.93], [2.11, 3.65, 23.64], [6.32, 1.22, 0.0], [4.21, 0.0, 1.22], [8.43, 2.43, 1.93], [8.43, 2.43, 22.93], [4.21, 0.0, 23.64], [8.43, 4.86, 0.0], [6.32, 3.65, 1.22], [10.53, 6.08, 1.93], [10.53, 6.08, 22.93], [6.32, 3.65, 23.64], [2.11, 1.22, 2.7], [0.0, -0.0, 3.67], [4.21, 2.43, 4.47], [2.11, 1.21, 5.34], [-0.0, -0.0, 6.2], [4.22, 2.43, 7.05], [2.11, 1.21, 7.93], [0.0, 0.01, 8.72], [4.21, 2.42, 9.71], [2.1, 1.22, 10.46], [0.0, -0.01, 11.2], [4.03, 2.18, 12.43], [0.0, -0.01, 13.66], [2.09, 1.22, 14.41], [4.21, 2.42, 15.16], [0.01, 0.01, 16.15], [2.11, 1.21, 16.94], [4.22, 2.43, 17.81], [-0.0, -0.0, 18.67], [2.11, 1.22, 19.52], [4.21, 2.43, 20.4], [0.0, -0.0, 21.2], [2.11, 1.22, 22.16], [4.21, 4.86, 2.7], [2.11, 3.65, 3.67], [6.32, 6.08, 4.47], [4.21, 4.86, 5.34], [2.1, 3.64, 6.2], [6.32, 6.07, 7.05], [4.2, 4.86, 7.92], [2.09, 3.63, 8.72], [6.32, 6.08, 9.71], [4.16, 4.89, 10.38], [2.11, 3.64, 11.2], [6.44, 6.36, 12.44], [2.11, 3.64, 13.66], [4.16, 4.89, 14.48], [6.32, 6.08, 15.16], [2.09, 3.63, 16.15], [4.2, 4.87, 16.95], [6.32, 6.08, 17.81], [2.1, 3.65, 18.67], [4.21, 4.86, 19.52], [6.32, 6.08, 20.4], [2.11, 3.65, 21.2], [4.21, 4.86, 22.16], [6.32, 1.22, 2.7], [4.21, 0.0, 3.67], [8.42, 2.43, 4.47], [6.32, 1.21, 5.34], [4.21, -0.0, 6.2], [8.41, 2.43, 7.04], [6.32, 1.21, 7.93], [4.22, -0.01, 8.74], [8.45, 2.41, 9.68], [6.32, 1.2, 10.47], [4.23, -0.02, 11.2], [8.47, 2.4, 12.43], [4.23, -0.02, 13.66], [6.32, 1.2, 14.4], [8.45, 2.41, 15.19], [4.22, -0.01, 16.13], [6.32, 1.21, 16.93], [8.41, 2.43, 17.83], [4.21, -0.0, 18.66], [6.32, 1.21, 19.53], [8.42, 2.43, 20.4], [4.21, -0.0, 21.2], [6.32, 1.22, 22.16], [8.42, 4.86, 2.7], [6.32, 3.65, 3.67], [10.53, 6.08, 4.47], [8.42, 4.86, 5.34], [6.32, 3.64, 6.2], [10.53, 6.08, 7.05], [8.42, 4.86, 7.93], [6.31, 3.65, 8.74], [10.54, 6.07, 9.68], [8.44, 4.87, 10.47], [6.47, 3.55, 11.17], [10.56, 6.06, 12.43], [6.47, 3.55, 13.7], [8.43, 4.87, 14.4], [10.54, 6.07, 15.18], [6.31, 3.65, 16.12], [8.42, 4.86, 16.93], [10.53, 6.08, 17.82], [6.32, 3.65, 18.66], [8.42, 4.86, 19.53], [10.53, 6.08, 20.4], [6.32, 3.65, 21.2], [8.42, 4.86, 22.16], [5.42, 4.17, 12.44]], "top_of_the_easiest_route_A": [[2.11, 1.22, 0.0], [0.0, 0.0, 1.22], [4.21, 2.43, 1.93], [4.21, 2.43, 22.93], [0.0, 0.0, 23.64], [4.21, 4.86, 0.0], [2.11, 3.65, 1.22], [6.32, 6.08, 1.93], [6.32, 6.08, 22.93], [2.11, 3.65, 23.64], [6.32, 1.22, 0.0], [4.21, 0.0, 1.22], [8.43, 2.43, 1.93], [8.43, 2.43, 22.93], [4.21, 0.0, 23.64], [8.43, 4.86, 0.0], [6.32, 3.65, 1.22], [10.53, 6.08, 1.93], [10.53, 6.08, 22.93], [6.32, 3.65, 23.64], [2.12, 1.23, 2.7], [0.04, 0.02, 3.67], [4.27, 2.46, 4.48], [2.18, 1.25, 5.34], [0.09, 0.04, 6.2], [4.31, 2.48, 7.06], [2.22, 1.27, 7.93], [0.15, 0.05, 8.7], [4.38, 2.52, 9.79], [2.23, 1.29, 10.48], [0.13, 0.09, 11.21], [3.79, 2.19, 12.83], [-0.14, -0.08, 13.66], [1.93, 1.12, 14.47], [4.07, 2.36, 15.27], [-0.13, -0.06, 16.15], [1.98, 1.16, 16.95], [4.12, 2.38, 17.83], [-0.09, -0.04, 18.66], [2.04, 1.18, 19.52], [4.16, 2.41, 20.41], [-0.04, -0.02, 21.2], [2.09, 1.21, 22.16], [4.23, 4.87, 2.7], [2.15, 3.67, 3.67], [6.37, 6.1, 4.47], [4.28, 4.9, 5.34], [2.19, 3.68, 6.21], [6.43, 6.12, 7.04], [4.32, 4.91, 7.92], [2.24, 3.69, 8.76], [6.46, 6.16, 9.68], [4.34, 5.03, 10.43], [2.19, 3.72, 11.24], [6.35, 6.17, 12.41], [1.93, 3.6, 13.7], [4.06, 4.79, 14.44], [6.17, 6.0, 15.14], [1.97, 3.6, 16.16], [4.1, 4.81, 16.95], [6.22, 6.03, 17.81], [2.02, 3.61, 18.67], [4.15, 4.83, 19.52], [6.27, 6.05, 20.4], [2.07, 3.63, 21.2], [4.2, 4.86, 22.16], [6.34, 1.22, 2.7], [4.25, 0.02, 3.67], [8.48, 2.46, 4.47], [6.39, 1.25, 5.34], [4.3, 0.04, 6.21], [8.53, 2.47, 7.04], [6.43, 1.27, 7.93], [4.33, 0.07, 8.75], [8.57, 2.47, 9.66], [6.47, 1.2, 10.41], [4.34, 0.07, 11.24], [8.43, 2.4, 12.44], [4.08, -0.12, 13.7], [6.18, 1.16, 14.39], [8.28, 2.36, 15.15], [4.09, -0.08, 16.15], [6.21, 1.16, 16.93], [8.32, 2.39, 17.82], [4.13, -0.04, 18.67], [6.25, 1.19, 19.52], [8.37, 2.41, 20.4], [4.17, -0.02, 21.2], [6.3, 1.21, 22.16], [8.44, 4.87, 2.7], [6.36, 3.66, 3.67], [10.58, 6.1, 4.47], [8.5, 4.89, 5.34], [6.4, 3.68, 6.2], [10.63, 6.12, 7.05], [8.54, 4.92, 7.92], [6.44, 3.71, 8.72], [10.68, 6.14, 9.68], [8.6, 4.96, 10.42], [6.73, 3.77, 11.15], [10.51, 6.06, 12.46], [6.01, 3.53, 13.52], [8.25, 4.78, 14.36], [10.39, 6.02, 15.16], [6.2, 3.59, 16.1], [8.31, 4.81, 16.92], [10.43, 6.03, 17.82], [6.24, 3.61, 18.65], [8.36, 4.83, 19.52], [10.48, 6.06, 20.4], [6.28, 3.63, 21.2], [8.41, 4.86, 22.16], [5.11, 3.33, 11.67]]}, "run_times": ["search for forms and paths on the learned potential PET-MAD (113 atoms): 336 s on 16 vCPUs (AMD EPYC).", "r²SCAN relaxations of forms, paths and saddles in the DFT code, 6 runs (113 to 129 atoms): 394 to 538 s each on 8 vCPUs (AMD EPYC, Intel Xeon).", "search for forms and paths on the learned potential PET-MAD, 6 runs (113 to 129 atoms): 2 to 271 s each on 8 vCPUs (AMD EPYC, Intel Xeon).", "r²SCAN single point, with a search for lower electronic states, in the DFT code, 7 runs (112 to 129 atoms): 396 to 1,022 s each on 16 vCPUs (AMD EPYC, Intel Xeon, Intel Xeon 6975P-C).", "PBEsol stresses of the perfect crystal, for its lattice, in the DFT code (2 atoms): 10 s on 16 vCPUs (AMD EPYC).", "PBEsol single point, with a search for lower electronic states, in the DFT code, 5 runs (113 to 129 atoms): 18 to 27 s each on one H100.", "RPBE stresses of the perfect crystal, for its lattice, in the DFT code (2 atoms): 8 s on 16 vCPUs (AMD EPYC).", "RPBE single point, with a search for lower electronic states, in the DFT code, 5 runs (113 to 129 atoms): 19 to 24 s each on one H100.", "PBEsol single point, with a search for lower electronic states, in the DFT code, 2 runs (112 to 128 atoms): 127 to 663 s each on 16 vCPUs (AMD EPYC, Intel Xeon).", "RPBE single point, with a search for lower electronic states, in the DFT code, 2 runs (112 to 128 atoms): 123 to 184 s each on 16 vCPUs (AMD EPYC).", "r²SCAN single point, with a search for lower electronic states, in the DFT code (128 atoms): 35 s on one H200.", "r²SCAN relaxation (129 atoms): 144 s on 8 vCPUs (AMD EPYC).", "r²SCAN single point, with a search for lower electronic states, in the DFT code, 3 runs (129 to 433 atoms): 37 to 172 s each on one H100.", "r²SCAN relaxation (433 atoms): 24 s on one H100."]}